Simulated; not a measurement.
{"material": "P6₃/mmc CuScO₂(10-10) on F-43m BP(110)", "family": "junctions of semiconductors and insulators", "design": {"substrate": "BP", "film": "CuScO2", "fit": 1}, "method": "One abrupt interface between two stoichiometric slabs in vacuum, at 0 K, with the film strained to the substrate. Indices are on the axes of each space group's standard setting. Each crystal was relaxed beforehand in r²SCAN+rVV10 in VASP. The learned potential PET-MAD ranked its faces and endings, and with D3 chose the arrangement, and but for magnetic metals and some other magnets set the film's thinning and inner displacements and each slab's far face, which DFT holds as they are. r²SCAN+rVV10 in our DFT code (PAW, 480 eV, dipole correction) relaxed up to 6 Å on each side of the interface, and the same atoms of each slab alone, for up to three pairs of endings. The values are those of the pair with the highest work of separation less the cost of its two cuts, which is the potential's less what the bare slabs gain in DFT. Band edges are those of the unstrained bulk crystals in HSE06, plus any spin–orbit shift from r²SCAN in VASP, lined up by the atoms' potentials in each slab's middle, and followed to the interface along any field there.", "check_against_measurements": {"summary": "The valence offsets were compared with published measurements on 103 pairs, whatever face was measured, and the conduction offsets on 40, many of them derived from measured gaps. They were 0.91 and 0.93 eV off (root mean square). Half of the valence offsets were within 0.38 eV, but 19 missed by over 1 eV, and the worst by 3.9 eV. Sorted afterwards, those with a face that is said to be made neutral by a partly filled plane, or with a warning of a field, did no better than predicting no change, and those with a gap of over 6 eV were about 1.2 eV off. The work and the dipole are unchecked. About a fifth of the library was added after this comparison: most of its magnets, ordered alloys and semimetals, every crystal of over 24 atoms, and those with Pr, Nd or a noble gas.", "properties": {"valence offset": {"bar": "missed, with a mean error in a change of 0.92 eV, against a bar of 0.35 and 1.76 for predicting no change", "least_change_taken_as_resolved": "0.95 eV"}, "conduction offset": {"bar": "missed, with a mean error in a change of 0.70 eV, against a bar of 0.35 and 1.42 for predicting no change", "least_change_taken_as_resolved": "0.95 eV"}}}, "known_limit": "Our DFT code often warns that a k-mesh, which is shifted off Γ, lacks the crystal's symmetry. For 107 bulk crystals with that warning, the HSE06 gaps were within 0.1 eV of VASP's. Its effect on the slabs is untested.", "warnings": ["Nothing tests how far the two crystals would react in time, or whether this interface could be grown. Other faces, endings or oxygen contents can give very different values."], "caution": "Some of these results are doubtful; see the notes after them.", "substrate": {"formula": "BP", "space_group": "F-43m", "lattice_lengths_A": [4.527, 4.527, 4.527], "face": "(110)", "cells_in_the_ending": 1, "outer_planes_before_relaxing": "BP, BP at 1.6 Å", "on_the_relaxed_bare_face": "each element's outermost atom lies at a depth of 0.0 Å for P and 0.5 Å for B", "hse06_gap_eV": 1.95, "r2scan_rvv10_gap_without_spin_orbit_coupling_eV": 1.38, "spin_orbit_coupling_included": false, "bare_ionisation_energy_eV": 6.09, "bare_electron_affinity_eV": 4.14}, "film": {"formula": "CuScO2", "space_group": "P6_3/mmc", "lattice_lengths_A": [3.212, 3.212, 11.378], "face": "(10-10)", "cells_in_the_ending": 1, "outer_planes_before_relaxing": "CuO₂, Sc₂ at 0.9 Å, CuO₂ at 1.9 Å, CuO₂ at 2.8 Å", "on_the_relaxed_bare_face": "each element's outermost atom lies at a depth of 0.0 Å for O, 0.1 Å for Cu and 0.9 Å for Sc", "note": "The lattice lengths are the unstrained crystal's, and the bare levels the strained film's.", "hse06_gap_eV": 3.65, "r2scan_rvv10_gap_without_spin_orbit_coupling_eV": 2.55, "spin_orbit_coupling_included": true, "bare_ionisation_energy_eV": 5.78, "bare_electron_affinity_eV": 2.13}, "fit": "2 cells of CuScO₂(10-10) on 5 of BP(110), with [1-210] along [1-10], in 72.5 Å² and 252 atoms; the film is strained by −0.4% and −0.5% in the plane and +0.5% along its normal", "values": {"valence_offset_eV": -0.94, "conduction_offset_eV": 0.76, "work_of_separation_J_per_m2": 1.12, "shortest_distance_across_A": 1.43, "interface_dipole_eV": -1.25, "alignment": "straddling (type I), with the lower conduction edge in BP and the higher valence edge in BP"}, "standard_errors": {}, "definitions": {"valence_offset_eV": "The film's valence edge less the substrate's.", "conduction_offset_eV": "The film's conduction edge less the substrate's.", "work_of_separation_J_per_m2": "The energy to part the interface into two relaxed slabs, with the film still strained.", "shortest_distance_across_A": "The shortest distance between an atom of the substrate and one of the film.", "interface_dipole_eV": "How far joining raises the film's levels against the substrate's, from where a common vacuum level puts them."}, "search": ["the learned potential PET-MAD, with D3's dispersion, relaxed 32 placings, and has a work of separation of 1.19 J/m² for this one", "BP ends, before relaxing and in one cell of its face, in BP, BP at 1.6 Å", "CuScO₂ ends, before relaxing and in one cell of its face, in CuO₂, Sc₂ at 0.9 Å, CuO₂ at 1.9 Å, CuO₂ at 2.8 Å"], "other_endings": [], "bonding": "shortest distance across 1.43 Å (O–B, the film's atom first); contacts within 1.17 times their covalent radii and 0.7 Å of both atoms' shortest: O–B 2.8 per nm² at 1.43–1.53 Å, Cu–B 1.4 per nm² at 2.14 Å, Cu–P 4.1 per nm² at 2.19–2.46 Å, Sc–P 2.8 per nm² at 2.62–2.83 Å", "structure": {"cell_A": [[3.201, 0.0, 0.0], [0.0, 22.635, 0.0], [0.0, 0.0, 56.0]], "symbols": "B P B P B P B P B P B P B P B P B P B P B P B P B P B P B P B P B P B P B P B P B P B P B P B P B P B P B P B P B P B P B P B P B P B P B P B P B P B P B P B P B P B P B P B P B P B P B P B P B P B P B P B P B P B P B P B P B P B P B P B P B P B P B P B P B P B P B P B P B P B P Cu O O Sc Sc Cu O O Cu O O Sc Sc Cu O O Cu O O Sc Sc Cu O O Cu O O Sc Sc Cu O O Cu O O Sc Sc Cu O O Cu O O Sc Sc Cu O O Cu O O Sc Sc Cu O O Cu O O Sc Sc Cu O O Cu O O Sc Sc Cu O O Cu O O Sc Sc Cu O O Cu O O Sc Sc Cu O O Cu O O Sc Sc Cu O O Cu O O Sc Sc Cu O O Cu O O Sc Sc Cu O O", "substrate_atoms": 140, "positions_from_the_learned_potential_A": [[1.6, 2.03, 7.91], [0.0, 1.09, 7.44], [0.0, 0.0, 9.16], [1.6, 3.43, 9.18], [1.6, 2.26, 10.79], [0.0, 1.13, 10.78], [0.0, 0.0, 12.38], [1.6, 3.4, 12.38], [1.6, 2.26, 13.98], [0.0, 1.13, 13.98], [0.0, 0.0, 15.58], [1.6, 3.4, 15.58], [1.6, 2.26, 17.18], [0.0, 1.13, 17.18], [0.0, 0.0, 18.78], [1.6, 3.4, 18.78], [1.6, 2.26, 20.39], [0.0, 1.13, 20.39], [0.0, 0.0, 21.99], [1.6, 3.4, 21.99], [1.6, 2.25, 23.6], [3.2, 1.11, 23.61], [3.2, 22.62, 25.23], [1.59, 3.37, 25.22], [1.58, 2.25, 26.86], [3.18, 1.12, 26.85], [3.19, 22.57, 28.43], [1.6, 3.36, 28.63], [1.6, 6.56, 7.91], [0.0, 5.61, 7.44], [0.0, 4.53, 9.16], [1.6, 7.95, 9.18], [1.6, 6.79, 10.79], [0.0, 5.66, 10.78], [0.0, 4.53, 12.38], [1.6, 7.92, 12.38], [1.6, 6.79, 13.98], [0.0, 5.66, 13.98], [0.0, 4.53, 15.58], [1.6, 7.92, 15.58], [1.6, 6.79, 17.18], [0.0, 5.66, 17.18], [0.0, 4.53, 18.78], [1.6, 7.92, 18.78], [1.6, 6.79, 20.39], [0.0, 5.66, 20.39], [0.0, 4.53, 21.99], [1.6, 7.92, 21.99], [1.6, 6.79, 23.58], [3.2, 5.66, 23.59], [3.19, 4.5, 25.18], [1.6, 7.92, 25.19], [1.6, 6.73, 26.77], [3.2, 5.64, 26.79], [3.2, 4.31, 28.15], [1.6, 8.05, 28.18], [1.6, 11.08, 7.91], [0.0, 10.14, 7.44], [0.0, 9.06, 9.16], [1.6, 12.48, 9.18], [1.6, 11.32, 10.79], [0.0, 10.18, 10.78], [0.0, 9.05, 12.38], [1.6, 12.45, 12.38], [1.6, 11.32, 13.98], [0.0, 10.19, 13.98], [0.0, 9.05, 15.58], [1.6, 12.45, 15.58], [1.6, 11.32, 17.18], [0.0, 10.19, 17.18], [0.0, 9.05, 18.78], [1.6, 12.45, 18.78], [1.6, 11.32, 20.39], [0.0, 10.19, 20.39], [0.0, 9.05, 21.99], [1.6, 12.45, 21.99], [1.6, 11.31, 23.57], [3.2, 10.18, 23.57], [3.2, 9.08, 25.18], [1.6, 12.49, 25.12], [1.6, 11.44, 26.76], [0.0, 10.36, 26.74], [0.0, 9.0, 27.98], [1.61, 12.55, 28.51], [1.6, 15.61, 7.91], [0.0, 14.67, 7.44], [0.0, 13.58, 9.16], [1.6, 17.01, 9.18], [1.6, 15.84, 10.79], [0.0, 14.71, 10.78], [0.0, 13.58, 12.38], [1.6, 16.98, 12.38], [1.6, 15.84, 13.98], [0.0, 14.71, 13.98], [0.0, 13.58, 15.58], [1.6, 16.98, 15.58], [1.6, 15.84, 17.18], [0.0, 14.71, 17.18], [0.0, 13.58, 18.78], [1.6, 16.98, 18.78], [1.6, 15.84, 20.39], [0.0, 14.71, 20.39], [0.0, 13.58, 21.99], [1.6, 16.98, 21.99], [1.6, 15.86, 23.57], [0.0, 14.74, 23.54], [0.0, 13.59, 25.09], [1.6, 16.98, 25.16], [1.61, 15.8, 26.7], [0.01, 14.73, 26.67], [0.01, 13.46, 28.04], [1.61, 16.74, 28.37], [1.6, 20.14, 7.91], [0.0, 19.2, 7.44], [0.0, 18.11, 9.16], [1.6, 21.53, 9.18], [1.6, 20.37, 10.79], [0.0, 19.24, 10.78], [0.0, 18.11, 12.38], [1.6, 21.5, 12.38], [1.6, 20.37, 13.98], [0.0, 19.24, 13.98], [0.0, 18.11, 15.58], [1.6, 21.5, 15.58], [1.6, 20.37, 17.18], [0.0, 19.24, 17.18], [0.0, 18.11, 18.78], [1.6, 21.5, 18.78], [1.6, 20.37, 20.39], [0.0, 19.24, 20.39], [0.0, 18.11, 21.99], [1.6, 21.5, 21.99], [1.6, 20.37, 23.6], [0.0, 19.24, 23.61], [0.0, 18.1, 25.22], [1.6, 21.47, 25.23], [1.6, 20.3, 26.82], [3.2, 19.17, 26.89], [0.02, 17.89, 28.5], [1.58, 21.41, 28.41], [0.02, 14.39, 48.53], [0.01, 16.21, 48.55], [0.02, 12.58, 48.56], [1.61, 17.02, 47.67], [1.62, 11.77, 47.67], [0.02, 8.74, 46.67], [0.02, 6.92, 46.81], [0.02, 10.56, 46.81], [1.62, 14.4, 45.8], [1.61, 16.22, 45.8], [1.62, 12.58, 45.81], [0.01, 17.28, 44.93], [0.02, 11.51, 44.93], [1.62, 8.74, 44.02], [1.62, 6.93, 43.99], [1.62, 10.55, 43.99], [0.02, 14.4, 43.09], [0.02, 16.22, 43.09], [0.02, 12.58, 43.09], [1.62, 17.23, 42.15], [1.62, 11.57, 42.15], [0.02, 8.74, 41.22], [0.02, 6.92, 41.22], [0.02, 10.56, 41.22], [1.62, 14.4, 40.29], [1.62, 16.22, 40.29], [1.62, 12.58, 40.29], [0.02, 17.23, 39.36], [0.02, 11.57, 39.36], [1.62, 8.74, 38.42], [1.62, 6.92, 38.42], [1.62, 10.56, 38.42], [0.02, 14.4, 37.49], [0.02, 16.22, 37.5], [0.02, 12.58, 37.5], [1.62, 17.23, 36.56], [1.62, 11.57, 36.56], [0.02, 8.74, 35.63], [0.02, 6.92, 35.63], [0.02, 10.56, 35.63], [1.62, 14.44, 34.65], [1.63, 16.27, 34.63], [1.62, 12.63, 34.74], [0.03, 17.27, 33.75], [0.02, 11.62, 33.79], [1.62, 8.73, 32.98], [1.61, 6.91, 32.88], [1.62, 10.55, 32.98], [0.03, 14.37, 31.93], [0.04, 16.23, 31.82], [0.02, 12.55, 31.87], [1.64, 17.21, 30.95], [1.61, 11.32, 31.03], [0.01, 8.46, 30.03], [0.01, 6.57, 30.15], [0.01, 10.26, 30.45], [0.02, 3.07, 48.53], [0.01, 4.89, 48.55], [0.02, 1.26, 48.56], [1.61, 5.7, 47.67], [1.62, 0.45, 47.67], [0.02, 20.05, 46.67], [0.02, 18.24, 46.81], [0.02, 21.87, 46.81], [1.62, 3.08, 45.8], [1.61, 4.9, 45.8], [1.62, 1.26, 45.81], [0.01, 5.96, 44.93], [0.02, 0.2, 44.93], [1.62, 20.06, 44.02], [1.62, 18.25, 43.99], [1.62, 21.87, 43.99], [0.02, 3.08, 43.09], [0.02, 4.9, 43.09], [0.02, 1.26, 43.09], [1.62, 5.91, 42.15], [1.62, 0.25, 42.15], [0.02, 20.06, 41.22], [0.02, 18.24, 41.22], [0.02, 21.87, 41.22], [1.62, 3.08, 40.29], [1.62, 4.9, 40.29], [1.62, 1.26, 40.29], [0.02, 5.91, 39.36], [0.02, 0.25, 39.36], [1.62, 20.06, 38.42], [1.62, 18.24, 38.42], [1.62, 21.87, 38.42], [0.02, 3.08, 37.49], [0.02, 4.9, 37.5], [0.02, 1.26, 37.5], [1.62, 5.91, 36.56], [1.62, 0.25, 36.56], [0.02, 20.06, 35.63], [0.02, 18.24, 35.63], [0.02, 21.87, 35.63], [1.62, 3.04, 34.7], [1.62, 4.86, 34.75], [1.61, 1.2, 34.68], [0.01, 5.89, 33.83], [0.01, 0.19, 33.77], [1.61, 20.1, 32.59], [1.63, 18.28, 32.74], [1.61, 21.91, 32.62], [0.0, 3.11, 32.22], [0.01, 4.86, 32.07], [0.0, 1.34, 32.09], [1.61, 5.87, 31.1], [1.6, 0.63, 30.96], [0.94, 20.11, 30.03], [0.04, 18.38, 29.96], [3.19, 0.64, 29.69]], "relaxed_positions_A": [[1.6, 2.03, 7.91], [0.0, 1.09, 7.44], [0.0, 0.0, 9.16], [1.6, 3.43, 9.18], [1.6, 2.26, 10.79], [0.0, 1.13, 10.78], [0.0, 0.0, 12.38], [1.6, 3.4, 12.38], [1.6, 2.26, 13.98], [0.0, 1.13, 13.98], [0.0, 0.0, 15.58], [1.6, 3.4, 15.58], [1.6, 2.26, 17.18], [0.0, 1.13, 17.18], [0.0, 0.0, 18.78], [1.6, 3.4, 18.78], [1.6, 2.26, 20.39], [0.0, 1.13, 20.39], [0.0, 0.0, 21.99], [1.6, 3.4, 21.99], [1.6, 2.25, 23.61], [3.2, 1.11, 23.62], [3.2, 22.61, 25.24], [1.59, 3.37, 25.23], [1.58, 2.24, 26.85], [3.18, 1.11, 26.87], [3.17, 22.57, 28.47], [1.6, 3.38, 28.61], [1.6, 6.56, 7.91], [0.0, 5.61, 7.44], [0.0, 4.53, 9.16], [1.6, 7.95, 9.18], [1.6, 6.79, 10.79], [0.0, 5.66, 10.78], [0.0, 4.53, 12.38], [1.6, 7.92, 12.38], [1.6, 6.79, 13.98], [0.0, 5.66, 13.98], [0.0, 4.53, 15.58], [1.6, 7.92, 15.58], [1.6, 6.79, 17.18], [0.0, 5.66, 17.18], [0.0, 4.53, 18.78], [1.6, 7.92, 18.78], [1.6, 6.79, 20.39], [0.0, 5.66, 20.39], [0.0, 4.53, 21.99], [1.6, 7.92, 21.99], [1.6, 6.8, 23.59], [3.2, 5.66, 23.59], [3.19, 4.5, 25.18], [1.6, 7.94, 25.19], [1.6, 6.75, 26.76], [3.2, 5.66, 26.78], [3.2, 4.33, 28.12], [1.6, 8.02, 28.23], [1.6, 11.08, 7.91], [0.0, 10.14, 7.44], [0.0, 9.06, 9.16], [1.6, 12.48, 9.18], [1.6, 11.32, 10.79], [0.0, 10.18, 10.78], [0.0, 9.05, 12.38], [1.6, 12.45, 12.38], [1.6, 11.32, 13.98], [0.0, 10.19, 13.98], [0.0, 9.05, 15.58], [1.6, 12.45, 15.58], [1.6, 11.32, 17.18], [0.0, 10.19, 17.18], [0.0, 9.05, 18.78], [1.6, 12.45, 18.78], [1.6, 11.32, 20.39], [0.0, 10.19, 20.39], [0.0, 9.05, 21.99], [1.6, 12.45, 21.99], [1.6, 11.31, 23.58], [3.2, 10.19, 23.58], [3.2, 9.08, 25.19], [1.61, 12.49, 25.14], [1.6, 11.43, 26.76], [0.0, 10.35, 26.75], [0.0, 8.97, 27.98], [1.61, 12.52, 28.52], [1.6, 15.61, 7.91], [0.0, 14.67, 7.44], [0.0, 13.58, 9.16], [1.6, 17.01, 9.18], [1.6, 15.84, 10.79], [0.0, 14.71, 10.78], [0.0, 13.58, 12.38], [1.6, 16.98, 12.38], [1.6, 15.84, 13.98], [0.0, 14.71, 13.98], [0.0, 13.58, 15.58], [1.6, 16.98, 15.58], [1.6, 15.84, 17.18], [0.0, 14.71, 17.18], [0.0, 13.58, 18.78], [1.6, 16.98, 18.78], [1.6, 15.84, 20.39], [0.0, 14.71, 20.39], [0.0, 13.58, 21.99], [1.6, 16.98, 21.99], [1.6, 15.86, 23.57], [0.0, 14.74, 23.55], [0.01, 13.59, 25.1], [1.61, 16.98, 25.17], [1.62, 15.81, 26.71], [0.01, 14.73, 26.68], [0.01, 13.44, 28.04], [1.62, 16.74, 28.38], [1.6, 20.14, 7.91], [0.0, 19.2, 7.44], [0.0, 18.11, 9.16], [1.6, 21.53, 9.18], [1.6, 20.37, 10.79], [0.0, 19.24, 10.78], [0.0, 18.11, 12.38], [1.6, 21.5, 12.38], [1.6, 20.37, 13.98], [0.0, 19.24, 13.98], [0.0, 18.11, 15.58], [1.6, 21.5, 15.58], [1.6, 20.37, 17.18], [0.0, 19.24, 17.18], [0.0, 18.11, 18.78], [1.6, 21.5, 18.78], [1.6, 20.37, 20.39], [0.0, 19.24, 20.39], [0.0, 18.11, 21.99], [1.6, 21.5, 21.99], [1.6, 20.38, 23.6], [0.0, 19.24, 23.62], [0.0, 18.1, 25.23], [1.6, 21.47, 25.24], [1.6, 20.29, 26.84], [3.2, 19.16, 26.91], [0.03, 17.9, 28.53], [1.57, 21.42, 28.42], [0.02, 14.38, 48.57], [0.01, 16.19, 48.6], [0.02, 12.56, 48.61], [1.61, 17.01, 47.72], [1.62, 11.76, 47.72], [0.02, 8.72, 46.72], [0.01, 6.91, 46.86], [0.02, 10.54, 46.85], [1.62, 14.38, 45.84], [1.61, 16.2, 45.85], [1.62, 12.56, 45.85], [0.01, 17.27, 44.97], [0.02, 11.5, 44.97], [1.62, 8.72, 44.06], [1.61, 6.92, 44.03], [1.62, 10.53, 44.03], [0.02, 14.38, 43.13], [0.01, 16.2, 43.13], [0.02, 12.56, 43.13], [1.62, 17.21, 42.2], [1.62, 11.55, 42.2], [0.02, 8.72, 41.26], [0.02, 6.9, 41.26], [0.02, 10.54, 41.26], [1.62, 14.38, 40.33], [1.62, 16.2, 40.34], [1.62, 12.56, 40.33], [0.02, 17.21, 39.4], [0.02, 11.55, 39.4], [1.62, 8.72, 38.47], [1.62, 6.9, 38.47], [1.62, 10.54, 38.47], [0.02, 14.38, 37.54], [0.01, 16.2, 37.54], [0.02, 12.56, 37.54], [1.62, 17.21, 36.61], [1.62, 11.55, 36.61], [0.02, 8.72, 35.67], [0.02, 6.9, 35.67], [0.02, 10.54, 35.67], [1.62, 14.43, 34.7], [1.63, 16.26, 34.68], [1.62, 12.63, 34.79], [0.03, 17.24, 33.77], [0.02, 11.62, 33.81], [1.62, 8.71, 33.03], [1.61, 6.89, 32.92], [1.62, 10.53, 33.03], [0.03, 14.36, 31.96], [0.05, 16.21, 31.87], [0.02, 12.54, 31.92], [1.65, 17.21, 30.97], [1.62, 11.27, 31.06], [0.01, 8.42, 30.05], [0.01, 6.5, 30.18], [0.02, 10.23, 30.49], [0.02, 3.06, 48.57], [0.01, 4.88, 48.6], [0.02, 1.25, 48.61], [1.61, 5.69, 47.72], [1.62, 0.44, 47.72], [0.02, 20.04, 46.72], [0.01, 18.22, 46.86], [0.02, 21.86, 46.85], [1.62, 3.07, 45.84], [1.61, 4.89, 45.85], [1.62, 1.25, 45.85], [0.01, 5.95, 44.97], [0.02, 0.18, 44.97], [1.62, 20.04, 44.06], [1.61, 18.23, 44.03], [1.62, 21.85, 44.03], [0.02, 3.07, 43.13], [0.01, 4.89, 43.13], [0.02, 1.25, 43.13], [1.62, 5.9, 42.2], [1.62, 0.24, 42.2], [0.02, 20.04, 41.26], [0.02, 18.22, 41.26], [0.02, 21.86, 41.26], [1.62, 3.07, 40.33], [1.62, 4.89, 40.34], [1.62, 1.25, 40.33], [0.02, 5.9, 39.4], [0.02, 0.24, 39.4], [1.62, 20.04, 38.47], [1.62, 18.22, 38.47], [1.62, 21.86, 38.47], [0.02, 3.07, 37.54], [0.01, 4.89, 37.54], [0.02, 1.25, 37.54], [1.62, 5.9, 36.61], [1.62, 0.24, 36.61], [0.02, 20.04, 35.67], [0.02, 18.22, 35.67], [0.02, 21.86, 35.67], [1.61, 3.02, 34.72], [1.61, 4.85, 34.81], [1.61, 1.19, 34.73], [0.01, 5.88, 33.87], [0.01, 0.17, 33.81], [1.61, 20.08, 32.64], [1.63, 18.26, 32.77], [1.61, 21.88, 32.7], [0.0, 3.07, 32.31], [0.01, 4.82, 32.13], [-0.0, 1.3, 32.13], [1.61, 5.84, 31.13], [1.59, 0.55, 31.01], [0.96, 20.1, 30.05], [0.06, 18.37, 29.99], [3.19, 0.62, 29.73]], "largest_force_eV_per_A": 0.061}, "notes_on_the_results": {"warnings": ["The joined cell has rearranged, moving an atom of O in CuScO₂ by 1.4 Å, and another search could end elsewhere.", "The crystals have begun to react or mix, and the values include that. These atoms have lost at least half of their shortest bonds to their own crystal, and are bonded to the other: 1 Cu of CuScO₂ (from O to P) and 1 O of CuScO₂ (from Cu to B)."]}, "run_times": ["structure search with the learned potential PET-MAD and D3 (252 atoms): 708 s on 16 vCPUs (Intel Xeon).", "r²SCAN+rVV10 potentials and edges of a bulk crystal in our DFT code, 2 runs (2 to 8 atoms): 4 to 6 s each on 16 vCPUs (AMD EPYC, Intel Xeon).", "HSE06 band edges of a bulk crystal in our DFT code, 2 runs (2 to 8 atoms): 6 to 7 s each on 16 vCPUs (AMD EPYC, Intel Xeon).", "r²SCAN+rVV10 relaxation of a slab in our DFT code, 3 runs (112 to 252 atoms): 105 to 2,357 s each on 16 vCPUs (AMD EPYC, Intel Xeon).", "r²SCAN+rVV10 single point of a slab in our DFT code (252 atoms): 290 s on 60 vCPUs (AMD EPYC).", "r²SCAN+rVV10 single point of a slab in our DFT code, 2 runs (112 to 140 atoms): 83 to 155 s each on 16 vCPUs (AMD EPYC, Intel Xeon)."]}